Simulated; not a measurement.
{"film": "amorphous Ga₂O₃", "defect": "one added O", "series": "Added O atoms in amorphous Ga₂O₃, from site to site", "method": "Plane-wave PAW DFT in our DFT code, at the one k-point (¼, ¼, ¼) and at the film's own fixed lattice. r²SCAN found the structures, with the middle of a smooth cutoff at 330 eV in the searches and then at 540 eV. HSE06, DD-PBE0 and HISS are single points at those structures, at 510 eV. DD-PBE0 has 1/ε∞ = 0.307 of exact exchange, by the film's calculated ε∞, and HISS is a double range-separated hybrid. An even number of electrons was relaxed without spin, and then tested for a lower magnetic state in r²SCAN, but in the hybrids only at a peroxide's saddles with a narrow gap. \"HSE06, relaxed\" is no single point, but has each structure converged again in HSE06. At each charge DFT relaxed starting structures about the site. Where a first round of those gave a form of the wanted sort, with an even number of electrons, a learned potential proposed more. The lowest form of that sort was taken, which needn't be the lowest in the cell. Where hops were searched, it then settled, step by step, into any lower minimum that it reaches with its charge kept, either over less than 0.2 eV or, if that minimum is no hop away, by a way no higher than its lowest hop. The film wasn't annealed about it. At −2 the added O is an oxide ion like the rest, and is taken to be the one that is left over when all O are matched to the perfect film's sites by the least movement. At 0 two O are bonded, as a peroxide. The first starts lay within about 3.5 Å of the chosen O, and were followed wherever they relaxed to. The charge −1, which has one hole within 4.2 Å of the added O, was searched from their forms. A single hole counts as trapped if two atoms have at least 0.45 of its spin in r²SCAN, by Hirshfeld's moments. r²SCAN tends to spread a hole, and to distort the film too little about it. It may find none where a hybrid would, and the hybrids' single points may bind one too weakly. That, or a missed form, would make the correlation energy U too low. So a hole was also relaxed in HSE06 directly, with the metals pushed back from one O near the defect, and the spin set there. It began from r²SCAN's lowest minimum, or from the form with no hole, and r²SCAN's starts may include its result. In \"HSE06, relaxed\", levels and comparisons between sites take the lower of the two forms, unless that hole went over 4.2 Å away. Where it's over 0.1 eV the lower, those comparisons leave out the other methods' values that involve this charge, as a film's means always do. They leave out those values in every method where HSE06's hole didn't stay at the defect, and r²SCAN's lies over 0.2 eV above one that spread or went elsewhere. A hop moves the defect by over 1.5 Å, or changes which anions are bonded to each other. It keeps its charge all the way, and in r²SCAN has a barrier back of at least 0.15 eV. Ways on which the charge leaves for a band weren't aimed at, and don't count. An oxide ion often moves by pushing on the next, so any O within 3 Å of it may make that move. But where the spare's own place moves no more than 1.5 Å, it's called a rearrangement, and isn't ranked among the ion's hops. A peroxide's paths were searched without spin, so a lower one on which its two holes part would be missed. A hop's barrier is r²SCAN's highest saddle over the start, with no zero-point energy or correction for images. Where it has several, those within 0.1 eV of that one were tested too, and some lower ones, as where its prefactor is large. So was every saddle at which a peroxide's bond is over 1.6 Å long, or shared with a third O, as the hybrids raise those. Its rate adds the waiting time over any of them that lengthens the wait by a quarter or more in some method. An untested one may still be the slowest. A rate is along that one way, and counts no time in any minimum but the start. A hop's end may fall further. A single hop may be undone, so these aren't the activation energies of diffusion. Climbing-image nudged elastic bands (NEBs) ran towards the likeliest neighbouring minima. A saddle was sought at each hump, and any that converged was relaxed down both sides, until saddles, or NEBs with no hump, joined the two ends, or a few rounds had run. The lowest hops found are given, with each sort of end in turn. Rates are from harmonic transition-state theory with quantum modes and no thermal expansion, times Skodje and Truhlar's tunnelling factor for a parabolic barrier. A prefactor is one saddle's rate divided by exp(−barrier/kT), so it includes the zero-point energy, which the barrier leaves out. Every method's rate has r²SCAN's prefactor, in which any other mode within 15 cm⁻¹ of zero counts as 15. The modes are the whole cell's, at the lower cutoff. Structures and charges are r²SCAN's. A way that was still unjoined after a few rounds of NEBs was dropped, unless those put it under every joined hop, in which case more were run. In, Ga and Zn count as bonded to O, F or N within 2.65, 2.35 and 2.5 Å, and to Cl within 0.35 more. Two anions are bonded within 2.1 Å, or 2.3 with Cl. A metal's count of O leaves out an added O₂. Its bond to O is broken or made if it passes that length by 0.15 Å on both sides.", "film's_making": "The film is modelled by 8 cubic, periodic and stoichiometric cells of 180 atoms, with no surface and no hydrogen of their own. A learned potential cooled each from a melt, at 10 K/ps from 1,900 to 700 K, at no pressure. r²SCAN relaxed the cells to zero pressure, though a cube keeps a shear stress of about 1 GPa, and aged them: it put a vacancy (neutral, and +2) or a proton at each O, or a hydride beside each metal atom, relaxed, undid that and relaxed again, and kept any form that was over 0.04 eV lower with no O–O or metal–metal bond. A wider search can still find lower ones. A sputtered or ALD film isn't made so, and its structure may differ.", "known_errors": "At 14 sites of seven such defects in two compositions, r²SCAN's search was repeated with about twice the starts and paths. Two, of F and Cl in an O's place, found lower starts and hadn't ended. Of the others' 14 lowest barriers, eight stayed within 0.05 eV, and six fell, by 3 to 23%, so a lower hop is often missed. Converged again in cells four times as large, in r²SCAN at the lower cutoff, 13 barriers moved by 0.06 eV (root mean square; 4% of their mean), and one of them by about 20%. Another, which moves 26 atoms, didn't converge there. At the same structures, 94 r²SCAN barriers, none of them O₂'s, differed in VASP by 0.05 eV (root mean square; 4% of their mean), and the oxide ion's by 9%. Against the RPA at the same structures, 131 barriers of F, Cl, N₂ and the oxide ion differed by 8% in r²SCAN, 4% in HSE06, 5% in DD-PBE0 and 14% in HISS (root mean squares, over their mean of 1.3 eV). But 31 of a peroxide were on average 5% under the RPA's in r²SCAN, and 28% over it in HSE06, 33% in DD-PBE0 and 55% in HISS. These defects' prefactors weren't tested, and nor was the harmonic approximation.", "lab_check": "We know of no measured barrier or rate that is surely this defect's, so these values are unchecked.", "cell": {"atoms": "Ga72 O108", "side_Å": 12.96, "film's_density_g/cm³": 5.26}, "site": "cell 8, site 83, an O that was chosen at random, apart from its cell's others", "charges": [{"charge": "−2", "start": {"it_is": "an oxide ion", "its_anions": [{"atom": "O", "Bader_charge_e": -1.33}]}, "other_charges'_lowest_forms,_with_electrons_at_the_conduction_edge": {"0": {"away_Å": 1.2, "over_this_start,_with_that_move_but_no_barrier_eV": {"r²SCAN": 2.07, "HSE06": 2.51, "DD-PBE0": 3.61, "HISS": 3.38, "HSE06, relaxed": 2.55}}, "−1": {"away_Å": 0.2, "over_this_start,_with_that_move_but_no_barrier_eV": {"r²SCAN": 1.5, "HSE06": 1.92, "DD-PBE0": 2.5, "HISS": 2.49, "HSE06, relaxed": 1.95}}}, "search": "22 relaxations at neighbouring places, 15 NEBs and 17 saddles, some of which may be the same", "hops": [{"hop": "the spare oxide ion moves on", "the_spare's_place_moves,_whichever_O_takes_it,_by_Å": 3.37, "saddles_on_the_way": 4, "film's_change": {"furthest_move": "O by 1.94 Å", "move_over_0.5_Å": "5 O and 2 Ga", "bonds_broken": "6 Ga–O", "bonds_made": "6 Ga–O"}, "saddle": {"its_unstable_mode_moves_most": "O", "moving_O's_metals": "Ga at 1.73 Å (4 O), Ga at 1.84 Å (5 O)", "imaginary_wavenumber_cm⁻¹": 129}, "end": {"it_is": "an oxide ion", "its_anions": [{"atom": "O", "its_metals_(and_how_many_O_each_has)": "Ga at 1.90 Å (5 O), Ga at 1.96 Å (5 O), Ga at 2.04 Å (5 O)", "Bader_charge_e": -1.34}]}, "end_over_the_start_eV": {"r²SCAN": 0.52, "HSE06": 0.64, "DD-PBE0": 0.73, "HISS": 0.91, "HSE06, relaxed": 0.63}, "barrier_eV": {"r²SCAN": 0.71, "HSE06": 0.71, "HSE06, relaxed": 0.71}, "barrier's_range_across_methods": {"eV": 0.01, "percent_of_their_mean": 2}, "zero-point_change_eV": -0.01, "other_saddles_that_slow_it": [{"over_r²SCAN's_highest_eV": {"r²SCAN": -0.03, "HSE06": 0.03, "DD-PBE0": 0.11, "HISS": 0.26}, "imaginary_wavenumber_cm⁻¹": 92, "zero-point_change_eV": -0.06, "prefactor_THz": {"100 °C": 140.0, "250 °C": 110.0, "400 °C": 96.0}}], "rates": {"100 °C": {"prefactor_THz": 14.0, "log10_of_the_rate_per_second": {"r²SCAN": 3.6, "HSE06": 3.4, "DD-PBE0": 3.0, "HISS": 1.2, "HSE06, relaxed": 3.4}, "range_in_decades": 2.4}, "250 °C": {"prefactor_THz": 14.0, "log10_of_the_rate_per_second": {"r²SCAN": 6.3, "HSE06": 6.2, "DD-PBE0": 5.9, "HISS": 4.8, "HSE06, relaxed": 6.2}, "range_in_decades": 1.6}, "400 °C": {"prefactor_THz": 15.0, "log10_of_the_rate_per_second": {"r²SCAN": 7.8, "HSE06": 7.7, "DD-PBE0": 7.6, "HISS": 6.8, "HSE06, relaxed": 7.7}, "range_in_decades": 1.1}}, "notes": ["Its rates count the other saddle given too, while the barrier and the prefactor beside them are those of r²SCAN's highest alone. A height over it is from single points at both saddles, as the search left them, with spin tested only at a narrow gap. Relaxed HSE06 takes HSE06's."]}, {"hop": "the spare oxide ion moves on", "the_spare's_place_moves,_whichever_O_takes_it,_by_Å": 5.57, "saddles_on_the_way": 1, "film's_change": {"furthest_move": "O by 1.53 Å", "move_over_0.5_Å": "5 O", "bonds_broken": "3 Ga–O", "bonds_made": "3 Ga–O"}, "saddle": {"its_unstable_mode_moves_most": "O", "moving_O's_metals": "Ga at 1.85 Å (5 O), Ga at 1.87 Å (5 O), Ga at 2.24 Å (5 O)", "atoms_within_3.5_Å_of_the_moving_O_xyz": "O 0.00 0.00 0.00; Ga -0.32 0.47 -1.76; Ga 1.53 -0.53 0.93; Ga 0.65 2.03 0.68; O 0.91 0.85 2.13; O 1.02 1.93 -1.19; O 1.98 -2.03 -0.23; O -2.27 0.05 -1.78; O 0.05 -1.13 -2.73; O -1.29 -1.94 2.10; Ga 1.23 -2.27 -1.87; O 1.61 -1.83 2.34; O 3.34 0.13 0.92", "imaginary_wavenumber_cm⁻¹": 94}, "end": {"it_is": "an oxide ion", "its_anions": [{"atom": "O", "Bader_charge_e": -1.3}]}, "end_over_the_start_eV": {"r²SCAN": -0.12, "HSE06": -0.07, "DD-PBE0": -0.02, "HISS": 0.08, "HSE06, relaxed": -0.07}, "barrier_eV": {"r²SCAN": 0.9, "HSE06": 0.99, "DD-PBE0": 1.07, "HISS": 1.2, "HSE06, relaxed": 0.99}, "barrier's_range_across_methods": {"eV": 0.31, "percent_of_their_mean": 30}, "zero-point_change_eV": -0.08, "rates": {"100 °C": {"prefactor_THz": 69.0, "log10_of_the_rate_per_second": {"r²SCAN": 1.7, "HSE06": 0.5, "DD-PBE0": -0.6, "HISS": -2.4, "HSE06, relaxed": 0.5}, "range_in_decades": 4.2}, "250 °C": {"prefactor_THz": 49.0, "log10_of_the_rate_per_second": {"r²SCAN": 5.1, "HSE06": 4.2, "DD-PBE0": 3.4, "HISS": 2.1, "HSE06, relaxed": 4.2}, "range_in_decades": 3.0}, "400 °C": {"prefactor_THz": 42.0, "log10_of_the_rate_per_second": {"r²SCAN": 6.9, "HSE06": 6.2, "DD-PBE0": 5.6, "HISS": 4.6, "HSE06, relaxed": 6.2}, "range_in_decades": 2.3}}}], "barriers_of_the_other_hops_that_were_found,_in_r²SCAN_at_the_lower_cutoff_eV": [0.95, 1.05, 1.24], "notes": ["r²SCAN's search also met a minimum 0.99 eV under the start, with the defect 6.0 Å away and 9 of the atoms moved by over 0.5 Å."]}, {"charge": "0", "start": {"it_is": "a peroxide ion", "bonds": ["O–O at 1.464 Å"], "its_anions": [{"atom": "O", "its_metals_(and_how_many_O_each_has)": "Ga at 1.86 Å (4 O), Ga at 2.16 Å (5 O)", "Bader_charge_e": -0.71}, {"atom": "O", "its_metals_(and_how_many_O_each_has)": "Ga at 1.90 Å (5 O), Ga at 2.16 Å (5 O)", "Bader_charge_e": -0.71}]}, "other_charges'_lowest_forms,_with_electrons_at_the_conduction_edge": {"−1": {"away_Å": 1.0, "over_this_start,_with_that_move_but_no_barrier_eV": {"r²SCAN": -0.57, "HSE06": -0.59, "DD-PBE0": -1.1, "HISS": -0.89, "HSE06, relaxed": -0.61}}, "−2": {"away_Å": 1.2, "over_this_start,_with_that_move_but_no_barrier_eV": {"r²SCAN": -2.07, "HSE06": -2.51, "DD-PBE0": -3.61, "HISS": -3.38, "HSE06, relaxed": -2.55}}}, "search": "36 relaxations at neighbouring places, 12 NEBs and 16 saddles, some of which may be the same", "hops": [{"hop": "the O–O bond passes to another pair of O", "saddles_on_the_way": 1, "film's_change": {"furthest_move": "O by 2.51 Å", "move_over_0.5_Å": "4 O and 1 Ga", "bonds_broken": "4 Ga–O", "bonds_made": "4 Ga–O"}, "saddle": {"its_unstable_mode_moves_most": "O", "bonds": ["O–O at 1.878 Å", "O–O at 1.949 Å"], "its_anions": [{"atom": "O", "its_metals_(and_how_many_O_each_has)": "Ga at 1.85 Å (5 O), Ga at 1.90 Å (5 O)", "Bader_charge_e": -1.04}, {"atom": "O", "Bader_charge_e": -0.71}, {"atom": "O", "its_metals_(and_how_many_O_each_has)": "Ga at 1.84 Å (4 O), Ga at 1.89 Å (5 O)", "Bader_charge_e": -1.08}], "atoms_within_3.5_Å_of_the_moving_O_xyz": "O 0.00 0.00 0.00; O 0.44 -1.80 0.28; Ga 0.49 0.38 1.77; O -0.38 1.87 -0.39; Ga -0.72 -1.60 -1.14; Ga -2.03 1.63 0.49; O -0.68 -0.37 -2.54; O 2.28 0.75 1.44; O -0.85 1.56 2.20; Ga 1.06 2.63 -1.26; O 0.61 -1.10 2.86; O -2.85 0.81 -1.04; Ga 3.14 0.29 -0.09; O -3.00 0.18 1.32; O -2.53 -1.94 -0.94; Ga 1.47 -2.41 1.75; O 2.67 1.64 -1.34; Ga -1.98 0.93 -2.63", "imaginary_wavenumber_cm⁻¹": 263}, "end": {"it_is": "a peroxide ion", "bonds": ["O–O at 1.488 Å"], "its_anions": [{"atom": "O", "Bader_charge_e": -0.72}, {"atom": "O", "its_metals_(and_how_many_O_each_has)": "Ga at 1.86 Å (5 O), Ga at 1.98 Å (5 O)", "Bader_charge_e": -0.74}]}, "end_over_the_start_eV": {"r²SCAN": 0.67, "HSE06": 0.76, "DD-PBE0": 0.8, "HISS": 0.92, "HSE06, relaxed": 0.75}, "barrier_eV": {"r²SCAN": 1.16, "HSE06": 1.56, "HSE06, relaxed": 1.55}, "barrier's_range_across_methods": {"eV": 0.72, "percent_of_their_mean": 46}, "zero-point_change_eV": -0.04, "rates": {"100 °C": {"prefactor_THz": 52.0, "log10_of_the_rate_per_second": {"r²SCAN": -2.0, "HSE06": -7.4, "DD-PBE0": -9.0, "HISS": -11.7, "HSE06, relaxed": -7.3}, "range_in_decades": 9.8}, "250 °C": {"prefactor_THz": 44.0, "log10_of_the_rate_per_second": {"r²SCAN": 2.5, "HSE06": -1.4, "DD-PBE0": -2.6, "HISS": -4.5, "HSE06, relaxed": -1.3}, "range_in_decades": 7.0}, "400 °C": {"prefactor_THz": 40.0, "log10_of_the_rate_per_second": {"r²SCAN": 4.9, "HSE06": 1.9, "DD-PBE0": 1.0, "HISS": -0.5, "HSE06, relaxed": 2.0}, "range_in_decades": 5.4}}}], "barriers_of_the_other_hops_that_were_found,_in_r²SCAN_at_the_lower_cutoff_eV": [1.29, 1.41, 1.66, 2.08, 2.15, 2.25, 2.53], "notes": ["In r²SCAN, HSE06, DD-PBE0, HISS and relaxed HSE06, another charge's lowest form lies under the top of every hop that was found, so it may sooner change its charge in a film that has free electrons. Doing so in place may take more."]}], "note_on_the_runs": "A run of rough relaxations has up to four, with the time of all and the steps of the longest.", "run_times": ["rough r²SCAN relaxations of a search, in our DFT code, 15 runs (181 atoms): 299 to 2,532 s each on 4 vCPUs (AMD EPYC, Intel Xeon).", "rough r²SCAN bands, with their saddles and descents, in our DFT code, 27 runs (181 atoms): 305 to 3,757 s each on 4 vCPUs (AMD EPYC, AMD EPYC 9755, Intel Xeon).", "r²SCAN saddle search and single point, in our DFT code, 3 runs (181 atoms): 341 to 739 s each on 8 vCPUs (AMD EPYC 9755, Intel Xeon).", "single points in HSE06, DD-PBE0, HISS, with the search for lower states, in our DFT code, 6 runs (181 atoms): 37 to 56 s each on one H100.", "HSE06 saddle search and single point, in our DFT code, 3 runs (181 atoms): 26 to 32 s each on one H100.", "r²SCAN relaxation and single point, in our DFT code, 3 runs (181 atoms): 214 to 338 s each on 8 vCPUs (AMD EPYC 9755, Intel Xeon).", "HSE06 relaxation and single point, in our DFT code, 3 runs (181 atoms): 20 to 32 s each on one H100.", "the whole cell's rough r²SCAN force constants, by finite differences, in our DFT code, 6 runs (181 atoms): 179 to 231 s each on one H100.", "single points in r²SCAN, HSE06, DD-PBE0, HISS, with the search for lower states, in our DFT code, 2 runs (181 atoms): 41 to 54 s each on one H100."]}